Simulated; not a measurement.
{"formula": "TiMo3", "space_group": "P2_1/m", "property": "Bader charges", "method": {"name": "r²SCAN, with Bader's analysis of the density", "program": "our DFT code", "known_error": "In our tests on over 100 crystals, our DFT code's and VASP's mean charges of an element differed by 0.01 e in the median, and by about 0.3 e at most, in perchlorates, where our DFT code's match a calculation with all the electrons."}, "notes": ["Sites are numbered by element in the order of the structure's list, and are given only where an element's atoms differ by 0.05 e or more.", "A Bader charge is not an oxidation state: in a salt it's usually smaller, and in an alloy it also counts how the atoms share the space.", "Our own script averages the atoms' charges, and gives any maximum of the density on a bond between two like atoms of a non-metal or metalloid to those atoms.", "Electrons between the atoms, as in an electride, count as an atom's unless the density has a maximum there."], "structure": {"cell": {"a": 5.271, "b": 4.436, "c": 5.419, "beta": 99.54}, "sites": [["Ti", "2e", 0.1227, 0.25, 0.1844], ["Mo", "2e", 0.1305, 0.25, 0.6859], ["Mo", "2e", 0.6136, 0.25, 0.9361], ["Mo", "2e", 0.6357, 0.25, 0.4413]], "relaxed_in": "r²SCAN", "starting_structure": "a guess, made by putting other elements into another crystal's structure, and relaxing or resizing it with learned potentials"}, "values": {"mean_charges_e": {"Ti": 1.18, "Mo": -0.39}, "charges_of_unlike_sites_e": {"Mo1": -0.52, "Mo2": -0.41, "Mo3": -0.25}, "mean_basin_volumes_Å3": {"Ti": 10.1, "Mo": 17.5}}, "ground_state": {"method": "r²SCAN", "program": "our DFT code", "energy_above_hull_meV_per_atom": 4, "magnetic_order": "none"}, "run_times": {"this_property": ["Our DFT code, r²SCAN single point with Bader charges (8 atoms, 672 k-points): 18 s on 16 vCPUs (AMD EPYC)."]}}